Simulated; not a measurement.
{"step": "SiClI* → SiCl* + I*", "face": "MnP-type RhSi(011)", "method": "r²SCAN+rVV10 single points in two plane-wave PAW programs, our DFT code and VASP 6.6.1 (at 600 eV, mostly on its GW or hard potentials, with real-space projectors and from a rough start in RPBE), on a saddle and the minima on its two sides, as rev-vdW-DF2 made them from a learned potential's path. They share the slab of 96 atoms, the k-mesh and the smearing. Both values are without spin, so that they can be compared. rev-vdW-DF2 found no moment at the saddle, though r²SCAN may have a lower, magnetic state. The minima needn't be the lowest states of the reactants and products, and a star marks what is adsorbed. This tests the programs, and says nothing of the functional's own error.", "bonded": {"before": "Si to 2 Rh; I to 1 Si", "top": "Si to 2 Rh and 1 Si; I to 1 Si", "after": "Si to 3 Rh and 2 Si; I to 1 Si"}, "top_above_the_minimum_before_it_eV": {"our DFT code": 0.361, "VASP": 0.358, "difference": "0.003 eV, 0.8% of their mean size"}, "top_above_the_minimum_after_it_eV": {"our DFT code": 0.39, "VASP": 0.396, "difference": "0.006 eV, 1.5% of their mean size"}, "run_times": ["r²SCAN+rVV10 single point on a slab in our DFT code, with a search for lower electronic states, 3 runs (99 atoms): 147 to 194 s each on 16 vCPUs (AMD EPYC)."]}